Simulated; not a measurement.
{"formula": "Y3IrGa5", "space_group": "P-62m", "property": "plasma frequency and Fermi velocity", "method": {"name": "r²SCAN", "program": "The DFT code and BoltzTraP2 26.3.1", "known_error": "In our tests on 28 metals, its plasma frequencies missed the measured ones by 13% in the median and were mostly too high, most of all in the magnets Fe and FeSn, at 1.7 and 2.6 times the measured."}, "notes": ["BoltzTraP2 interpolated the bands from 288 irreducible k-points. The sums over the Fermi surface are at 300 K, without spin–orbit coupling. The plasma frequency is Drude's, unscreened. All electrons are taken to have one mean free path λ, which isn't calculated. Correlations that make electrons heavier are left out."], "structure": {"cell": {"a": 6.921, "c": 4.271}, "sites": [["Y", "3f", 0.4132, 0, 0], ["Ir", "1a", 0, 0, 0], ["Ga", "2d", "1/3", "2/3", 0.5], ["Ga", "3g", 0.766, 0, 0.5]], "relaxed_in": "r²SCAN", "starting_structure": "a guess, made by putting other elements into another crystal's structure, and relaxing or resizing it with learned potentials"}, "values": {"plasma_frequency_eV": 3.11, "rms_fermi_velocity_1e5_m_per_s": 4.9, "resistivity_times_mean_free_path_1e-16_ohm_m2": 26.1, "lowest_plasma_frequency_eV": 2.94, "highest_plasma_frequency_eV": 3.19, "resistivity_times_mean_free_path_along_best_axis_1e-16_ohm_m2": 25.0, "resistivity_times_mean_free_path_along_worst_axis_1e-16_ohm_m2": 28.8}, "ground_state": {"method": "r²SCAN", "program": "dft", "energy_above_hull_meV_per_atom": 0, "magnetic_order": "none"}, "notes_on_the_results": {"notes": ["The plasma frequency is 3.19 eV in the ab plane and 2.94 along c, with a root mean square of 3.11. On their own k-mesh, these sums have 0.30 states per eV and atom at the Fermi level.", "The resistivity times λ is 25.0 × 10⁻¹⁶ Ω m² in the ab plane and 28.8 along c, with a harmonic mean of 26.1."]}, "run_times": {"this_property": ["r²SCAN single point with band energies, 2 runs (9 atoms, 324 k-points): 22 s (bands at 48 k-points) and 32 s (bands at 112 k-points) on 4 vCPUs (AMD EPYC).", "r²SCAN single point with band energies, 3 runs (9 atoms, 324 k-points): from 13 s (bands at 288 k-points) to 18 s (bands at 320 k-points) on 16 vCPUs (AMD EPYC), summing to 45 s.", "BoltzTraP2, band interpolation and Boltzmann transport, 3 runs (9 atoms, 6 bands): from 3 s (48 irreducible k-points) to 6 s (288 irreducible k-points) on 4 vCPUs (AMD EPYC), summing to 14 s.", "Together these used 17 vCPU-minutes."]}}